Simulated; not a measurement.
{"title": "Ordered monolayers of R–COOH (R = 11-hydroxyundecyl) on bare GaN(10-10)", "method": "Plane-wave PAW DFT in VASP 6.6.1, at 0 K with no vibrations. rev-vdW-DF2 relaxed the structures, and r²SCAN+rVV10, optB88-vdW and BEEF-vdW are single points on those. The three vdW-DFs use VASP's recommended PAW datasets at 500 eV, and r²SCAN+rVV10 harder ones at 600 eV. The single points have real-space projectors, a dipole correction and on a metal a finer mesh of k-points than the relaxations. Smearing is Gaussian, of 0.15 eV on a metal and otherwise 0.03, and energies are extrapolated to none. At each density, rigid molecules with extended chains were packed from random starts, the learned potential PET-MAD-S with D3 relaxed and varied the best of those, and DFT relaxed the lowest few. The free molecule is the lowest of up to four conformers, with its chain extended. A second search on the potential began from the lowest arrangements of the heads and their protons that it had found with ethyl tails.", "known_errors": "This kind of calculation missed our marks against measured monolayers, each of which was compared at its measured density, or else at the one with the lowest energy per molecule. For 33 layers the change of work function was off by 0.5 to 0.6 eV (69 to 87%, by the functional), mostly too negative, which is about as poor as guessing one value. Only 8 of those were measured from a clean face, and there rev-vdW-DF2 was off by 0.4 eV (56%). The tilts of 22 were off by 23° (109%), mostly too large. The thicknesses of 13 were off by 18%, and the densities of 18 by 19%, both mostly too small. The energies are unchecked. A second, harder search of 55 random layers found a packing over 0.1 eV lower for 3 of them, by up to 0.3 eV (16%). It moved their changes of work function, which depend strongly on the packing, by about 0.14 eV (12%) on average, and by up to 1.6 eV. Finer k-points moved 16 layers' energies by at most 0.02 eV (0.3% on average). The layer is a perfect crystal with at most three molecules in its cell, on a flat face. So small a cell can space the heads unevenly, which overstates a layer's crowding. A real layer has disordered chains, domains and pinholes, and may rebuild the face, as thiolates do on Cu, Ag and Au by binding adatoms. The search started from the stated form of the head, with acidic protons free to move, so another form may be lower. No barrier to forming the layer, or to its falling apart, was calculated. The energies leave out the entropy that a gas loses on binding, and any solvent, so they don't by themselves say which density forms. ", "face": {"name": "bare GaN(10-10)", "made": "The slab was cut from the bulk crystal, with 4 bilayers and a bare, relaxed back. The lowest 2 are held. It keeps the lattice constants of r²SCAN+rVV10, and was relaxed again in each layer's own cell."}, "molecule": {"formula": "C₁₂H₂₄O₃", "smiles": "OC(=O)CCCCCCCCCCCO", "R": "11-hydroxyundecyl"}, "equation": "R–COOH → RCOO* + H*", "notation": "* marks what is on the face, and a negative energy is downhill from the clean face and the gas. The H* is on one of the face's anions. A tilt is from the face's normal, and the thickness runs from the clean face's highest atom to each molecule's highest, both other than H, and is averaged over the cell's molecules. The change of work function is that of the vacuum level over the face, against that under the slab. It leaves out band bending.", "layers": [{"molecules_per_nm²": 4.06, "area_per_molecule_Å²": 24.7, "molecules_in_the_cell": 2, "k_points": "2×3", "energy_of_the_equation_per_molecule_eV": {"rev-vdW-DF2": -3.98, "r²SCAN+rVV10": -4.27, "optB88-vdW": -4.5, "BEEF-vdW": -3.56}, "energy_per_area_in_rev-vdW-DF2_eV_per_nm²": -16.1, "change_of_work_function_eV": {"rev-vdW-DF2": -0.24, "r²SCAN+rVV10": -0.21, "optB88-vdW": -0.22, "BEEF-vdW": -0.1}, "tilt_of_each_tail_degrees": [50, 42], "thickness_Å": 13.4, "gauche_bonds_within_the_cell's_tails": 0, "each_molecule's_bonds_to_the_face_Å": ["O–Ga 1.91", "O–Ga 1.97, O–Ga 1.99"], "packings_relaxed_with_the_potential": 479, "DFT's_other_packings_above_it_eV_per_molecule": [0.04, 0.16]}, {"molecules_per_nm²": 3.04, "area_per_molecule_Å²": 32.9, "molecules_in_the_cell": 1, "k_points": "3×3", "energy_of_the_equation_per_molecule_eV": {"rev-vdW-DF2": -4.29, "r²SCAN+rVV10": -4.59, "optB88-vdW": -4.8, "BEEF-vdW": -3.99}, "energy_per_area_in_rev-vdW-DF2_eV_per_nm²": -13.1, "change_of_work_function_eV": {"rev-vdW-DF2": -1.07, "r²SCAN+rVV10": -1.05, "optB88-vdW": -1.07, "BEEF-vdW": -0.97}, "tilt_of_each_tail_degrees": [55], "thickness_Å": 10.6, "gauche_bonds_within_the_cell's_tails": 0, "each_molecule's_bonds_to_the_face_Å": ["O–Ga 1.95, O–Ga 2.04"], "packings_relaxed_with_the_potential": 231, "DFT's_other_packings_above_it_eV_per_molecule": [0.03, 0.03]}, {"molecules_per_nm²": 2.43, "area_per_molecule_Å²": 41.1, "molecules_in_the_cell": 2, "k_points": "1×3", "energy_of_the_equation_per_molecule_eV": {"rev-vdW-DF2": -4.22, "r²SCAN+rVV10": -4.57, "optB88-vdW": -4.74, "BEEF-vdW": -3.84}, "energy_per_area_in_rev-vdW-DF2_eV_per_nm²": -10.3, "change_of_work_function_eV": {"rev-vdW-DF2": -1.4, "r²SCAN+rVV10": -1.38, "optB88-vdW": -1.39, "BEEF-vdW": -1.31}, "tilt_of_each_tail_degrees": [66, 67], "thickness_Å": 8.3, "gauche_bonds_within_the_cell's_tails": 0, "each_molecule's_bonds_to_the_face_Å": ["O–Ga 1.95, O–Ga 2.04", "O–Ga 1.97, O–Ga 2.00"], "packings_relaxed_with_the_potential": 479, "DFT's_other_packings_above_it_eV_per_molecule": [0.02, 0.04]}], "between_the_densities": {"molecules_per_nm²_with_the_lowest_energy_per_molecule": {"rev-vdW-DF2": 3.04, "r²SCAN+rVV10": 3.04, "optB88-vdW": 3.04, "BEEF-vdW": 3.04}, "one_density_is_within_0.05_eV_of_the_lowest_in_every_method": true, "energy_of_each_added_molecule_eV": {"from 2.43 to 3.04 per nm²": {"rev-vdW-DF2": -4.6, "r²SCAN+rVV10": -4.6, "optB88-vdW": -5.0, "BEEF-vdW": -4.6}, "from 3.04 to 4.06 per nm²": {"rev-vdW-DF2": -3.0, "r²SCAN+rVV10": -3.3, "optB88-vdW": -3.6, "BEEF-vdW": -2.3}}, "note": "An added molecule's energy is a small difference between two layers, which magnifies their errors several times."}, "structure_of_one_layer": {"molecules_per_nm²": 4.06, "cell_Å": [[8.376, 4.547, 0.0], [-2.469, 4.547, 0.0], [0.0, 0.0, 48.0]], "atoms_Å": ["Ga 4.11 2.42 1.25 held", "N 3.26 3.99 1.00 held", "Ga 4.36 5.29 1.80 held", "N 3.43 7.00 1.88 held", "Ga 5.57 3.05 3.78 held", "N 4.65 4.75 3.73 held", "Ga 5.75 6.06 4.62 held", "N 4.81 7.78 4.65 held", "Ga 4.50 8.34 6.52", "N 6.05 5.51 6.51", "Ga -1.23 2.27 7.43", "N -2.17 3.99 7.45", "Ga -2.48 4.55 9.28", "N -0.91 1.72 9.32", "Ga 0.21 3.05 10.15", "N -0.75 4.72 10.17", "Ga 6.90 3.93 1.25 held", "N 6.05 5.51 1.00 held", "Ga -1.23 2.26 1.80 held", "N -2.16 3.97 1.88 held", "Ga -0.01 0.02 3.78 held", "N -0.94 1.72 3.73 held", "Ga 0.16 3.03 4.62 held", "N -0.77 4.75 4.65 held", "Ga -1.08 5.31 6.51", "N 0.45 2.47 6.49", "Ga 1.56 3.80 7.38", "N 0.61 5.50 7.42", "Ga 0.38 6.09 9.29", "N 1.87 3.23 9.21", "Ga 2.87 4.62 10.14", "N 2.00 6.26 10.22", "Ga 1.32 0.90 1.25 held", "N 0.46 2.48 1.00 held", "Ga 1.56 3.78 1.80 held", "N 0.64 5.49 1.88 held", "Ga 2.78 1.54 3.78 held", "N 1.86 3.24 3.73 held", "Ga 2.95 4.55 4.62 held", "N 2.02 6.26 4.65 held", "Ga 1.72 6.83 6.52", "N 3.27 4.00 6.49", "Ga 4.34 5.31 7.45", "N 3.42 7.04 7.45", "Ga 3.04 7.55 9.34", "N 4.64 4.75 9.33", "Ga 5.74 6.07 10.21", "N 4.81 7.76 10.17", "O 6.48 7.52 12.63", "C 6.48 6.30 12.86", "O 6.13 5.39 11.96", "C 6.92 5.71 14.18", "C 6.49 6.51 15.41", "C 7.21 7.84 15.65", "C 6.69 8.51 16.92", "C 7.33 9.85 17.26", "C 6.78 10.44 18.55", "C 7.36 11.80 18.94", "C 6.78 12.32 20.25", "C 7.32 13.69 20.69", "C 6.68 14.16 21.99", "C 7.06 15.58 22.38", "O 6.34 16.05 23.52", "H 6.56 4.67 14.24", "H 8.03 5.64 14.13", "H 6.62 5.88 16.30", "H 5.40 6.71 15.33", "H 7.07 8.50 14.78", "H 8.30 7.66 15.74", "H 6.84 7.82 17.78", "H 5.59 8.64 16.84", "H 7.16 10.57 16.43", "H 8.43 9.74 17.34", "H 6.95 9.72 19.38", "H 5.67 10.53 18.47", "H 7.18 12.53 18.13", "H 8.46 11.71 19.04", "H 6.96 11.59 21.05", "H 5.68 12.39 20.14", "H 8.42 13.63 20.81", "H 7.13 14.43 19.88", "H 6.94 13.48 22.81", "H 5.58 14.13 21.88", "H 8.13 15.64 22.65", "H 6.91 16.26 21.52", "H 5.40 15.76 23.45", "O 0.95 2.56 11.90", "C 2.10 2.91 12.40", "O 2.83 3.86 11.97", "C 2.60 2.07 13.54", "C 3.60 2.75 14.48", "C 3.05 3.98 15.20", "C 3.84 4.32 16.47", "C 3.38 5.60 17.16", "C 4.15 5.91 18.45", "C 3.72 7.22 19.12", "C 4.53 7.53 20.38", "C 4.14 8.85 21.05", "C 5.08 9.20 22.21", "C 4.78 10.54 22.86", "O 5.89 10.86 23.74", "H 1.73 1.68 14.09", "H 3.09 1.20 13.05", "H 4.51 3.01 13.92", "H 3.89 1.99 15.23", "H 1.99 3.82 15.48", "H 3.05 4.85 14.51", "H 4.91 4.39 16.22", "H 3.75 3.47 17.18", "H 2.30 5.53 17.40", "H 3.48 6.46 16.46", "H 5.24 5.97 18.22", "H 4.04 5.07 19.16", "H 2.65 7.17 19.37", "H 3.83 8.05 18.40", "H 5.60 7.57 20.11", "H 4.42 6.70 21.10", "H 4.18 9.67 20.30", "H 3.10 8.80 21.41", "H 6.12 9.23 21.83", "H 5.06 8.40 22.98", "H 4.68 11.32 22.09", "H 3.84 10.49 23.43", "H 5.64 11.63 24.28", "H 4.69 8.07 11.14", "H -0.94 4.99 11.15"]}, "run_times": ["rev-vdW-DF2 relaxation of a molecule in VASP, with the learned potential PET-MAD-S choosing the steps, 3 runs (39 atoms): 444 to 536 s each on 32 vCPUs (AMD EPYC).", "single points of a molecule in VASP, in rev-vdW-DF2, optB88-vdW, BEEF-vdW (39 atoms): 585 s on 32 vCPUs (AMD EPYC).", "single points of a molecule in VASP, in r²SCAN+rVV10 (39 atoms): 527 s on 32 vCPUs (AMD EPYC).", "search over packings with the learned potential PET-MAD-S and D3, 12 runs (70 to 158 atoms): 667 to 1,726 s each on 32 vCPUs (AMD EPYC, Intel Xeon).", "rev-vdW-DF2 relaxation in VASP, with the learned potential PET-MAD-S choosing the steps, 11 runs (71 to 158 atoms): 526 to 2,353 s each on 32 vCPUs (AMD EPYC, Intel Xeon).", "rev-vdW-DF2 relaxation in VASP, with the learned potential PET-MAD-S choosing the steps, 6 runs (32 to 48 atoms): 432 to 820 s each on 16 vCPUs (AMD EPYC).", "single points in VASP, in rev-vdW-DF2, optB88-vdW, BEEF-vdW, 4 runs (71 to 158 atoms): 521 to 3,429 s each on 32 vCPUs (AMD EPYC, Intel Xeon).", "single points in VASP, in r²SCAN+rVV10, 6 runs (32 to 158 atoms): 1,277 to 5,951 s each on 32 vCPUs (AMD EPYC, Intel Xeon).", "single points in VASP, in rev-vdW-DF2, with spin, 3 runs (71 to 158 atoms): 471 to 2,195 s each on 32 vCPUs (AMD EPYC).", "single points in VASP, in rev-vdW-DF2, optB88-vdW, BEEF-vdW, 2 runs (32 to 48 atoms): 982 to 1,422 s each on 16 vCPUs (Intel Xeon).", "search over packings with the learned potential PET-MAD-S and D3, 6 runs (43 to 71 atoms): 148 to 645 s each on 16 vCPUs (AMD EPYC, Intel Xeon)."]}